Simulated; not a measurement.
{"series": "The size of an interstitial Zn in crystals with a gap, at the charge +2", "what_changes": "the host", "about": "These values are gathered from the members' own records, and the series may have further members that aren't given here. A pair of members is compared in the methods that have both. The methods disagree on it if two put it in opposite orders, each by more than any stated margin, and it's otherwise too close to tell if one is within that margin. Signs are counted likewise. A percentage is null where the mean size is within the margin. Agreement between methods doesn't show that they're right.", "quantities": [{"quantity": "the relaxation volume with the Fermi level tied to the conduction band's edge, in Å³", "methods_and_checks": ["Plane-wave PAW DFT, from supercells' stresses, with each method on its own lattice. Against measurements, and as a share of their mean size, HSE06 missed the volumes of 12 dopants in Si, Ge, GaAs and diamond by 20% on average, the pressure shifts of 16 levels in Si, Ge, GaAs and InP by 19%, and the traceless dipoles of 6 defects in Si and diamond by 26%, with every clear sign right. Most of those levels' shifts are largely the band's own. No other host was checked, and so no oxide or nitride."], "members": [{"member": "SiGe ordered as zinc blende", "HSE06": 8.2, "DD-r²SCAN": 8.0, "r²SCAN": 8.0}, {"member": "crystalline InGaZnO4 with Ga and Zn ordered", "note": "The search met a lower arrangement of the same atoms, as another defect or with the host rebuilt, so this one is only metastable.", "HSE06": 28.4, "DD-r²SCAN": 26.8, "r²SCAN": 26.8}, {"member": "germanium", "note": "This volume may depend on the supercell."}, {"member": "silicon", "HSE06": 5.4, "DD-r²SCAN": 5.0, "r²SCAN": 4.9}, {"member": "wurtzite ZnO", "HSE06": 19.2, "DD-r²SCAN": 17.9, "r²SCAN": 17.8}]}]}